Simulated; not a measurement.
{"reaction": "Ru(CO)3 + HBr → RuHBr(CO)3", "what": "Oxidative addition in the gas: the metal inserts into the Br–H bond of HBr.", "about": "One reaction of two uncharged molecules in the gas. The first is a precursor for atomic layer or chemical vapour deposition, a fragment of one or the product of its earlier exchanges, and the other a co-reactant, etchant, by-product or radical that it may meet. Such reactions run where doses overlap, and are only analogues of those on a surface. The reaction was listed by rule, so the same pair may react faster in another way, and its molecules may never have been made. Each is taken as a monomer, though some, such as BH3 and many of Al's, dimerise. Formulas show which atoms are joined, and no multiple bonds.", "method": {"program": "PySCF 2.15.1, in Gaussian basis sets with density fitting. Elements beyond Kr have scalar-relativistic core potentials, and lighter ones no relativity.", "search": "The learned potential OrbMol-v2 searched each molecule's shapes, conformers and spins. It sought the path from random guesses with the bonds half made, and by drawing the free molecules together, and followed each saddle down on both sides. Isomers of one complex are taken to interconvert freely.", "structures": "The lowest few forms of each molecule and the lowest path's saddles were relaxed in ωB97X-D3(BJ), in def2-TZVP with def2-SVP on C and H. So were that path's intermediates, and the reactants' complex and the deepest one where the potential binds them by over 34 kJ/mol, in one whole spin. That functional also gave the harmonic vibrations (by finite differences), the dipoles, the Mayer bond orders and the Hirshfeld charges, whose free atoms are spherical, spin-restricted Hartree–Fock ones.", "energies": "Single points on those structures in def2-TZVPD, with no counterpoise correction. ωB97M-V is the main method, and each molecule has the spin that is lowest in it. Open shells are unrestricted, and so is a singlet saddle, pair's complex or molecule with a partly filled d shell, where ωB97X-D3(BJ) finds that lower. Those states were tested for stability only in that functional, from which the others start. The d⁰ molecules of Cr, Ru and Os were tested too, unless a doubt says otherwise, but are taken as open shells only where all four functionals prefer that by 8 kJ/mol or more, since exact exchange favours it. Other singlet molecules are restricted and untested. r²SCAN has no exact exchange, and usually puts barriers too low. Spin–orbit coupling is left out, but for the levels of free O, OH and halogen atoms, which are from separate first-order PBE0 runs in our DFT code.", "CCSD(T)": "On restricted Hartree–Fock orbitals with a frozen core, in def2-TZVPP, plus MP2's change on going to def2-QZVPP. It isn't extrapolated to a complete basis. Transition metals' outer s and p shells, and the d shells of Ga to Br and In to I, are correlated in these valence bases with no counterpoise correction, which overbinds their saddles and complexes (by up to 26 kJ/mol, or 39%, in a few tests in MP2).", "thermal_terms": "Ideal gases at 1 bar, of rigid rotors with unscaled harmonic vibrations, each in one conformer. The entropy of modes under about 100 cm⁻¹ is damped by Grimme's formula. All the methods share these terms.", "rates": "Transition-state theory from the free reactants over each saddle, with Eckart's tunnelling. That is in series with their meeting, as hard spheres 5 Å across, and with the products' parting, by detailed balance with such a meeting (or for a single product, with its falling apart at kT/h). They're forward rates, in the limit of high pressure, with any complex in a steady state. An error of 10 kJ/mol changes one eightfold at 300 °C. The shared entropies' error can be tenfold too, and isn't in the spread."}, "known_errors": ["Against measurements on small molecules, ωB97M-V missed three of our five marks. Its reaction enthalpies are off by 7 kJ/mol on average (8%) in 27 cases with no transition metal, which passed, and by 20 (24%) in 14 with one, which missed. Its 16 rates of abstraction are off threefold on average, which passed. Its 12 other rates are off twentyfold, and their changes between like cases by 106%, which missed. The worst are its only two of transition metals: Ti(NMe2)4 with NH3 is ten million times too slow, for no known reason, and Fe(CO)4 with H2, which changes spin, 20,000 times too fast. Its 20 activation energies are off by 7 kJ/mol (42%), which missed. In that order CCSD(T), which lacks that Ti case, is off by 6%, 16%, elevenfold, eightfold and 21%. Four more cases have no calculated rate. Nearly all the rates are of silanes and germanes, and none is of Mo, W, Ru, Rh or Ir, nor of an exchange between centres, a silylation, an addition to an oxo or a transfer of O.", "In 47 random cases with a rate, most of them small, a separate search from other random starts gave one over ten times higher in 1 (2%), by 300,000 times, and over ten times lower in 2.", "DFT refines only the potential's lowest saddle for a stage, unless that fails. "], "molecules": {"Ru(CO)3": {"spin": "singlet", "other_spins_over_it_kJ_mol": {"triplet": {"ωB97M-V": 24.8, "PW6B95-D3(BJ)": 34.9, "PBE0-D3(BJ)": 30.8, "r²SCAN-D4": 33.9}}, "charges_e": ["Ru +0.20"], "dipole_D": 2.7, "symmetry_number": 1}, "HBr": {"spin": "singlet", "reacting_bonds": ["Br–H 1.42 Å, order 0.99"], "charges_e": ["Br -0.10"], "dipole_D": 0.95, "symmetry_number": 1}, "RuHBr(CO)3": {"spin": "singlet", "reacting_bonds": ["Ru–Br 2.46 Å, order 0.81", "Ru–H 1.54 Å, order 0.92"], "charges_e": ["Ru +0.25"], "dipole_D": 3.07, "symmetry_number": 1}}, "the_parted_bond_in_the_product": "Br–H 3.23 Å, order 0.00", "reaction_enthalpy_at_298_K_kJ_mol": {"ωB97M-V": -234.7, "PW6B95-D3(BJ)": -218.1, "PBE0-D3(BJ)": -222.0, "r²SCAN-D4": -226.2, "CCSD(T)": -227.0, "range": "16.6 kJ/mol, 7% of their mean size", "signs": "agree"}, "of_which_zero_point_kJ_mol": 11.3, "reaction_entropy_at_298_K_J_mol_K": -150.3, "ωB97M-V_reaction_free_energy_at_1_bar_kJ_mol": {"100 °C": -178.2, "200 °C": -162.5, "300 °C": -146.8, "400 °C": -131.1}, "paths": [{"whole_spin": "singlet", "tries": 64, "path": "The lowest found. A lower one may exist.", "stages": [{"no_barrier": "On the potential the free reactants can fall together into the product with no barrier. ωB97X-D3(BJ) single points at 23 places on that approach, from +10 to -266 kJ/mol over those molecules in their lowest spins, show none over 4 kJ/mol, though one between two of them wouldn't show, and that functional and basis tend to bind more than ωB97M-V does."}], "lowest_complexes_found": [{"what": "the reactants' complex", "enthalpy_over_the_free_reactants_at_298_K_kJ_mol": {"ωB97M-V": -72.2, "PW6B95-D3(BJ)": -71.5, "PBE0-D3(BJ)": -77.2, "r²SCAN-D4": -79.0, "range": "7.5 kJ/mol, 10% of their mean size", "signs": "agree"}, "entropy_at_298_K_J_mol_K": -132.2, "parting": ["Br–H 1.43 Å, order 0.94"], "forming": ["Ru–Br 2.56 Å, order 0.38", "Ru–H 3.22 Å, order 0.00"], "charge_on_the_first_reactants_atoms_e": -0.22}]}], "rates": {"no_saddle": "The methods enter only by the reaction's free energy, so their agreement says nothing of the rate's error.", "°C": [100, 200, 300, 400], "log10_rate_constant_cm3_per_molecule_and_s": {"hard spheres": [-9.5, -9.5, -9.4, -9.4]}, "ωB97M-V_log10_chance_per_collision": [0.0, 0.0, 0.0, 0.0], "ωB97M-V_limited_at_300_°C_by": "the reactants' meeting, so this is only a ceiling, and the need to line up can make the real rate far lower"}, "doubts": ["A single product has to lose its energy in collisions, so at a reactor's low pressure the rate can be far lower, or the product may fall apart in another way."], "run_times": ["search over shapes, conformers and spins, with the learned potential OrbMol-v2, 3 runs (2 to 9 atoms): 14 to 41 s each on 4 vCPUs (AMD EPYC).", "ωB97X-D3(BJ) relaxations and vibrations, and single points in four functionals, in PySCF (7 atoms): 2,495 s on 16 vCPUs (Intel Xeon).", "ωB97X-D3(BJ) relaxations and vibrations, and single points in four functionals, in PySCF (2 atoms): 10 s on 4 vCPUs (AMD EPYC).", "ωB97X-D3(BJ) relaxations and vibrations, and single points in four functionals, in PySCF (9 atoms): 613 s on 8 vCPUs (AMD EPYC).", "search for a reaction's path, with the learned potential OrbMol-v2 (9 atoms): 147 s on 16 vCPUs (AMD EPYC).", "ωB97X-D3(BJ) single points along a path, in PySCF (9 atoms): 482 s on 8 vCPUs (AMD EPYC).", "ωB97X-D3(BJ) relaxation of a complex, its vibrations, and single points in four functionals, in PySCF (9 atoms): 714 s on 8 vCPUs (AMD EPYC).", "CCSD(T) in a triple-zeta basis, and MP2 in that and a quadruple-zeta one, in PySCF (7 atoms): 1,041 s on 8 vCPUs (AMD EPYC).", "CCSD(T) in a triple-zeta basis, and MP2 in that and a quadruple-zeta one, in PySCF (2 atoms): 6 s on 4 vCPUs (AMD EPYC).", "CCSD(T) in a triple-zeta basis, and MP2 in that and a quadruple-zeta one, in PySCF (9 atoms): 2,395 s on 16 vCPUs (AMD EPYC)."]}